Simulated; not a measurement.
{"property": "segregation of a dopant, solute or vacancy to a planar fault", "host": "TiN", "host_structure": "rock-salt", "fault": "top of the slip by 1/2[1 -1 0] on (1 1 0)", "guest": "Cr on a site of Ti", "series": ["Guests on sites of Ti at the top of the slip by 1/2[1 -1 0] on (1 1 0) in rock-salt TiN"], "definition": "A segregation energy is that of the cell with the guest at a site, less that with it at the reference, 11.4 Å from the fault's middle. A negative one means that the fault binds the guest. The crystal has slipped by 0.50 of the vector, where its energy is highest, so a negative one lowers the barrier to slip.", "method": "r²SCAN, with plane waves and PAW, in a fixed periodic cell of 120 sites, in which the faults lie 23 Å apart and the guest 7.3 Å from its images. The learned potential PET-MAD, which knows no charge, relaxed 15 starts, with the guest or its neighbours pushed off each site. r²SCAN relaxed every atom, from each ideal site, keeping each start's symmetry, with each atomic plane's centre held sideways. The plane waves faded out smoothly about a cutoff of 510 eV, with Gaussian smearing of 0.2 eV, and energies are taken to zero width. It was relaxed on 4×4×1 k-points, and its energy is on 10×10×2. The DFT code's search for lower electronic states ran on each final structure, on the coarser mesh, and included magnetic ones. PBEsol and RPBE repeated the main sites as single points on r²SCAN's structures, at 480 and 480 eV. The structures were scaled by 0.993 for PBEsol and 1.010 for RPBE, which brings the pure host to that functional's own volume. There is no spin–orbit coupling, and no vibration or temperature. Neighbours are listed out to 2.58 Å, or to 1.22 times the nearest one's distance if that is more.", "known_errors": "These segregation energies haven't been checked against measurements. Wider or longer cells, or denser k-meshes, moved the energies of ten substitutional solutes in nonmagnetic elemental metals by 0.005 eV (5%) on average, and at most by 0.02. Larger cells weren't tried in compounds. A search with three times the starts and no symmetry changed one of 13 cases drawn at random, none of them an interstitial, by over 0.01 eV. That was Ni in TiN, by 0.06, which can leave its site in several directions. A metal's expansion is an estimate, corrected by the finer mesh's stress and a guessed stiffness, and can differ by 0.05 Å from its relaxed structure's.", "doubts": ["Some of these results are doubtful; see the notes after them."], "segregation_energy_on_the_site_nearest_the_fault's_middle_eV": {"r2SCAN": -0.27, "PBEsol": -0.442, "RPBE": -0.389}, "agreement": "The methods agree on the sign. They span 0.172, or 47% of their mean size.", "sites": [{"height_ang": 1.0, "segregation_energy_eV": {"r2SCAN": -0.27, "PBEsol": -0.442, "RPBE": -0.389}, "r2SCAN": {"without_the_guest": {"neighbours_ang": "1 N at 1.997, 2 N at 2.047, 2 N at 2.116", "bader_charge_e": 1.76}, "neighbours_ang": "1 N at 1.988, 2 N at 2.074, 2 N at 2.107", "move_off_the_site_ang": 0.02, "bader_charge_e": 1.32, "moment_muB": 2.66, "segregation_on_the_coarser_mesh_eV": -0.268}}, {"height_ang": 2.41, "segregation_energy_eV": {"r2SCAN": -0.138, "PBEsol": -0.162, "RPBE": -0.148}, "r2SCAN": {"without_the_guest": {"neighbours_ang": "2 N at 2.065, 2 N at 2.116, 2 N at 2.128", "bader_charge_e": 1.86}, "neighbours_ang": "2 N at 2.035, 2 N at 2.087, 2 N at 2.115", "move_off_the_site_ang": 0.01, "bader_charge_e": 1.56, "moment_muB": 2.36, "segregation_on_the_coarser_mesh_eV": -0.135}}, {"height_ang": 3.91, "segregation_energy_eV": {"r2SCAN": 0.116}, "r2SCAN": {"without_the_guest": {"neighbours_ang": "2 N at 2.116, 4 N at 2.124", "bader_charge_e": 1.81}, "neighbours_ang": "2 N at 2.077, 2 N at 2.087, 2 N at 2.124", "move_off_the_site_ang": 0.02, "bader_charge_e": 1.54, "moment_muB": 2.31, "segregation_on_the_coarser_mesh_eV": 0.116}}, {"height_ang": 9.9, "segregation_energy_eV": {"r2SCAN": 0.02}, "r2SCAN": {"without_the_guest": {"neighbours_ang": "6 N at 2.116", "bader_charge_e": 1.83}, "neighbours_ang": "4 N at 2.088, 2 N at 2.091", "move_off_the_site_ang": 0.0, "bader_charge_e": 1.56, "moment_muB": 2.34, "segregation_on_the_coarser_mesh_eV": 0.021}}, {"height_ang": 11.39, "role": "the reference", "stands_at_eV": 0.0, "r2SCAN": {"without_the_guest": {"neighbours_ang": "6 N at 2.116", "bader_charge_e": 1.83}, "neighbours_ang": "6 N at 2.088", "move_off_the_site_ang": 0.0, "bader_charge_e": 1.56, "moment_muB": 2.35}}], "relaxation_volume_at_the_reference_from_the_cell's_pressure_r2SCAN_ang3": -1.0, "clean_fault_r2SCAN": {"energy_mJ_per_m2": 1446, "expansion_along_the_normal_ang": 0.37, "volume_for_each_site_ang3": 9.63}, "perfect_crystal_r2SCAN": {"space_group": "Fm-3m (225)", "unstrained_cell_to_which_the_indices_refer": {"a_ang": 4.232, "b_ang": 4.232, "c_ang": 4.232, "alpha": 90.0, "beta": 90.0, "gamma": 90.0}, "bulk_modulus_at_fixed_shape_and_sites_GPa": 296}, "structures_r2SCAN": {"about": "The atoms are those nearest the guest, in Å from it, with z along the fault's normal.", "cell_ang": [[5.985, -4.232, 0.0], [5.985, 4.232, 0.0], [0.0, -2.116, 22.804]], "at_a_height_of_1.0_ang": ["Cr 0.000 0.000 0.000", "N 0.000 0.000 -1.988", "N -1.503 0.000 1.429", "N 1.503 0.000 1.429", "N 0.000 2.107 0.009", "N 0.000 -2.107 0.009", "Ti 0.000 2.096 -1.982", "Ti 0.000 -2.097 -1.981", "Ti 0.000 -0.001 2.906", "Ti -1.497 2.115 1.432", "Ti 1.497 2.115 1.432", "Ti -1.497 -2.116 1.431", "Ti 1.497 -2.116 1.431", "Ti 2.963 0.000 0.035", "Ti -2.963 0.000 0.035", "N 2.985 0.000 -1.970", "N -2.985 0.000 -1.970", "N 0.000 2.115 2.940", "N 0.000 -2.116 2.941", "N -2.993 -2.116 0.007", "N 2.993 -2.116 0.007", "Ti -1.500 0.000 -3.399", "Ti 1.500 0.000 -3.399"], "at_the_reference": ["Cr 0.000 0.000 0.000", "N 0.000 -2.087 0.000", "N 0.000 2.087 0.000", "N 1.479 0.000 -1.476", "N -1.479 0.000 1.476", "N 1.479 0.000 1.476", "N -1.479 0.000 -1.476", "Ti 2.995 0.000 0.000", "Ti -2.995 0.000 0.000", "Ti 1.502 -2.124 1.494", "Ti 1.501 -2.124 -1.495", "Ti -1.501 2.124 1.495", "Ti -1.502 2.124 -1.494", "Ti 1.501 2.124 1.495", "Ti 1.502 2.124 -1.494", "Ti -1.502 -2.124 1.494", "Ti -1.501 -2.124 -1.495", "Ti 0.000 0.000 -3.003", "Ti 0.000 0.000 3.003", "N 0.000 -2.117 2.989", "N 0.000 2.117 -2.989", "N 0.000 -2.117 -2.989", "N 0.000 2.117 2.989", "N -2.993 2.116 0.000", "N 2.993 2.116 0.000"]}, "notes_on_the_results": {"doubts": ["In PBEsol the largest moments at the main sites are 1.83, 1.82 and 1.85 μB, unlike r²SCAN's, so its energies are of another magnetic state."]}, "run_times": ["r²SCAN relaxation of the perfect crystal, in the DFT code (2 atoms): 21 s on 8 vCPUs (AMD EPYC).", "r²SCAN single points of the perfect crystal, in the DFT code (30 atoms): 442 s on 8 vCPUs (AMD EPYC).", "r²SCAN relaxations and single points along a slip, in the DFT code, 6 runs (30 atoms): 153 to 212 s each on 16 vCPUs (AMD EPYC).", "a search of a guest's sites and forms on the learned potential PET-MAD (120 atoms): 48 s on 16 vCPUs (AMD EPYC).", "r²SCAN runs of the wide cell without a guest, in the DFT code, 2 runs (120 atoms): 247 to 891 s each on 16 vCPUs (AMD EPYC, AMD EPYC 9755).", "r²SCAN relaxation and single point of a guest at one site, in the DFT code, 3 runs (120 atoms): 608 to 1,479 s each on 32 vCPUs (AMD EPYC).", "r²SCAN relaxation and single point of a guest at one site, in the DFT code, 2 runs (120 atoms): 1,569 to 2,178 s each on 16 vCPUs (Intel Xeon).", "PBEsol search for the perfect crystal's volume, in the DFT code (2 atoms): 8 s on 8 vCPUs (AMD EPYC).", "PBEsol single points on r²SCAN's structures, in the DFT code, 3 runs (120 atoms): 576 to 1,730 s each on 16 vCPUs (Intel Xeon, Intel Xeon Platinum 8488C).", "RPBE search for the perfect crystal's volume, in the DFT code (2 atoms): 6 s on 8 vCPUs (AMD EPYC).", "RPBE single points on r²SCAN's structures, in the DFT code, 3 runs (120 atoms): 1,029 to 1,144 s each on 16 vCPUs (Intel Xeon)."]}